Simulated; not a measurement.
{"title": "H dissolved in ε-TaN, between its sites and at its vacancies", "series": ["H in conducting nitrides, at vacancies", "H in conducting nitrides, between the sites", "Light impurities in ε-TaN, at N vacancies", "Light impurities in ε-TaN, at Ta vacancies", "Light impurities in ε-TaN, between the sites"], "method": "Plane-wave PAW DFT in VASP 6.6.1, in a neutral periodic cell of the ideal crystal, of fixed size, with no spin–orbit coupling. The supercells have no spin, though PBEsol tested the guest's main structures for a moment. The learned potentials PET-OMat-S 1.0 and PET-MAD-S 1.6 proposed structures and shaped the optimiser's steps, and give none of the values. r²SCAN relaxed them with quicker settings: a coarse 2×2×2 k-mesh, a smearing of 0.2 eV, a cutoff of 400 eV, and softer PAW datasets, some with fewer semicore shells. Those also gave the guest's force constants, by central differences with the host held still. Its final energies are single points at 500 eV, with the recommended or harder datasets, on a 6×6×5 mesh in the coarse mesh's density (Harris's energy), extrapolated from a smearing of 0.1 eV to none. For those each structure was given any symmetry that it had within 0.1 Å, and stretched to those datasets' lattice, which was relaxed at 800 eV. r²SCAN+rVV10, PBEsol and RPBE gave single points at those structures on the coarse mesh, stretched to each one's own lattice (for r²SCAN+rVV10 only to first order, by the pressure), and take r²SCAN's correction for the mesh and its force constants. Each relaxed its own gases and elements.", "search": "Each potential relaxed the guest from starts all over the crystal and within 2.8 Å of each vacancy, and shook the lowest forms. Forms with a neighbour of another element in the vacancy, and the guest at that neighbour's site, were also sought. r²SCAN screened the unlike low ones by single points, and relaxed the likeliest. A lower form can be missed, and the guest meets no other defect or guest. Twenty random cases were searched again, harder and from another seed but with the same potentials. They gave no lower interstitial, and one trap that was 0.04 eV lower. ", "definitions": "A solution energy is that of putting one guest atom in the crystal, in the lowest form found, and is positive where that costs energy. It's static unless it has the zero-point energies, of the guest and the gas alone. At a vacancy the guest may take the empty site or lie beside it, and the removed atom joins its own pure element (N₂ gas; body-centred cubic Ta), so those energies are lower in a crystal that is poor in that element, and the sites are not for one equilibrium. A binding energy is that gained when an interstitial guest meets a vacancy that is already there. A solubility is the guests per host atom in equilibrium with 1 bar of each named gas, for an ideal gas and guests that don't meet. Above about −2 it only says how far the guest's activity must fall for the solution to be dilute, and any compound that the guest forms with the host would cap it. Values at a temperature count the guest's own harmonic vibrations and its equivalent places, but not the host's vibrations, expansion, melting or changes of phase, which can be worth a decade or two. A relaxation volume is the defect's swelling of the crystal at a fixed shape: the rise in the cell's pressure times its volume, over the bulk modulus for an even scaling of the perfect crystal. A free crystal's can differ much where the crystal is anisotropic or its atoms shift under pressure, and a small one even in sign. The strain energy is roughly what the even swelling would release, and hasn't been taken off.", "known_errors": "We found no sound measurement for this sort of guest and host, so these values are unchecked. In tests, a still finer mesh moved solution and binding energies by up to 0.07 eV (6%) in eight cases, harder datasets at 600 eV by up to 0.04 eV (1%) in six, and a self-consistent density moved five solution energies by up to 0.03 eV (1%). Seventeen metals' vacancies were within 3% of a second program's. The fine mesh's own correction can be 0.6 eV (20 to 60%), so the other methods, which borrow it, aren't wholly independent. The cell's size wasn't tested. Relaxation volumes come from the coarse mesh, and were up to 12% off for five interstitials, and probably about 20% for copper's vacancy, though one doubtful test gave 50%.", "host": {"name": "ε-TaN", "structure": "the hexagonal ε phase", "space_group": "P-62m (189)", "r²SCAN lattice constants, Å": [5.209, 5.209, 2.912], "r²SCAN bulk modulus, under a uniform stretch with no relaxation, GPa": 334, "supercell": "96 sites, about 10 Å or more from their images", "formation energy, eV per atom": {"r²SCAN": -1.33, "r²SCAN+rVV10": -1.4, "PBEsol": -1.34, "RPBE": -0.98}, "r²SCAN mean Bader charges, e": {"Ta": 1.67, "N": -1.67}}, "forms": {"as an interstitial": {"solution energy, eV": {"from H₂ gas": {"static": {"r²SCAN": 0.88, "r²SCAN+rVV10": 0.84, "PBEsol": 0.78, "RPBE": 1.04}, "with zero-point energies": {"r²SCAN": 0.99, "r²SCAN+rVV10": 0.95, "PBEsol": 0.89, "RPBE": 1.14}}}, "agreement": "r²SCAN, r²SCAN+rVV10, PBEsol and RPBE put the static solution energy from H₂ gas from 0.78 to 1.04 eV, a spread of 30% of r²SCAN's value.", "log₁₀ of the solubility in this form": {"under H₂": {"100 °C": {"r²SCAN": -16.5, "r²SCAN+rVV10": -15.9, "PBEsol": -15.1, "RPBE": -18.6}, "400 °C": {"r²SCAN": -10.9, "r²SCAN+rVV10": -10.6, "PBEsol": -10.1, "RPBE": -12.0}, "800 °C": {"r²SCAN": -8.3, "r²SCAN+rVV10": -8.1, "PBEsol": -7.8, "RPBE": -9.0}}}, "r²SCAN's lowest form": {"form": "The guest lies 1.9 Å from the nearest site, which is one of Ta.", "guest's nearest atoms' distances, Å": {"Ta": [1.94, 1.94, 2.08, 2.08], "N": [2.31, 2.31, 2.31, 2.31, 2.43, 2.43]}, "guest's Bader charge, e": -0.51, "guest's Bader volume, Å³": 4.1, "quanta of the guest's vibrations, meV": [145, 150, 185], "relaxation volume, Å³": 1.7, "strain energy of the fixed cell, eV": 0.0, "atoms around the guest (x y z from it, Å)": "Ta -0.62 1.08 -1.49; Ta -0.62 1.08 1.49; Ta 2.03 -0.46 0.00; Ta -0.62 -1.99 0.00; N 1.44 1.06 -1.46; N -1.64 -0.71 -1.46; N 1.44 1.06 1.46; N -1.64 -0.71 1.46; N 0.98 -1.69 -1.45; N 0.98 -1.69 1.45; Ta 1.99 2.56 0.00; Ta -3.22 -0.45 0.00"}}, "at the N vacancy": {"solution energy, with the making of the vacancy, eV": {"from H₂ gas": {"static": {"r²SCAN": 3.88, "r²SCAN+rVV10": 4.0, "PBEsol": 3.64, "RPBE": 3.18}, "with zero-point energies": {"r²SCAN": 3.92, "r²SCAN+rVV10": 4.05, "PBEsol": 3.69, "RPBE": 3.22}}}, "binding energy, eV": {"static": {"r²SCAN": 0.73, "r²SCAN+rVV10": 0.73, "PBEsol": 0.76, "RPBE": 0.73}, "with zero-point energies": {"r²SCAN": 0.79, "r²SCAN+rVV10": 0.79, "PBEsol": 0.82, "RPBE": 0.79}}, "log₁₀ of the vacancies per host atom that would trap half of the guests": {"100 °C": {"r²SCAN": -11.4, "r²SCAN+rVV10": -11.3, "PBEsol": -11.7, "RPBE": -11.3}, "400 °C": {"r²SCAN": -6.7, "r²SCAN+rVV10": -6.7, "PBEsol": -6.9, "RPBE": -6.7}, "800 °C": {"r²SCAN": -4.6, "r²SCAN+rVV10": -4.5, "PBEsol": -4.7, "RPBE": -4.5}}, "in r²SCAN": {"form": "The guest is on a site of N, 0.36 Å from its centre.", "guest's nearest atoms' distances, Å": {"Ta": [1.94, 1.94, 2.01, 2.43, 2.43], "N": [2.49, 2.51]}, "guest's Bader charge, e": -0.62, "guest's Bader volume, Å³": 4.7, "quanta of the guest's vibrations, meV": [67, 132, 163], "relaxation volume, Å³": -0.4, "strain energy of the fixed cell, eV": 0.0, "atoms around the guest (x y z from it, Å)": "Ta 0.79 1.02 -1.45; Ta 0.79 1.02 1.45; Ta 0.66 -1.90 0.00; Ta -1.88 -0.54 -1.45; Ta -1.88 -0.54 1.45; N 2.37 0.78 0.00; N 0.21 2.51 0.00; N -2.86 0.71 0.00; N -0.29 -0.20 -2.93; N -0.29 -0.20 2.93; Ta -1.84 2.49 0.00; N -2.44 -2.02 0.00; N 2.74 -1.98 0.00"}}}, "run_times": ["a perfect crystal, relaxed in r²SCAN in VASP, 3 runs (1 to 6 atoms): 60 to 465 s each on 32 vCPUs (AMD EPYC).", "a perfect crystal, relaxed in PBEsol in VASP, 2 runs (1 to 6 atoms): 65 to 263 s each on 32 vCPUs (Intel Xeon).", "a perfect crystal, relaxed in RPBE in VASP, 2 runs (1 to 6 atoms): 53 to 246 s each on 32 vCPUs (AMD EPYC).", "a perfect crystal, relaxed in r²SCAN+rVV10 in VASP, 2 runs (1 to 6 atoms): 73 to 305 s each on 32 vCPUs (AMD EPYC).", "a reference gas, relaxed in r²SCAN in VASP, with its vibrations, 2 runs (2 atoms): 197 to 351 s each on 16 vCPUs (AMD EPYC).", "a reference gas, relaxed in PBEsol in VASP, with its vibrations, 2 runs (2 atoms): 131 to 195 s each on 16 vCPUs (AMD EPYC).", "a reference gas, relaxed in RPBE in VASP, with its vibrations, 2 runs (2 atoms): 90 to 185 s each on 16 vCPUs (AMD EPYC).", "a reference gas, relaxed in r²SCAN+rVV10 in VASP, with its vibrations, 2 runs (2 atoms): 550 to 1,448 s each on 16 vCPUs (AMD EPYC).", "single points in r²SCAN and r²SCAN+rVV10 in VASP, with Bader charges by critic2, and r²SCAN's levels on the fine mesh, 8 runs (95 to 97 atoms): 1,438 to 4,396 s each on 32 vCPUs (AMD EPYC).", "a PBEsol single point in VASP, on the coarse mesh, 8 runs (95 to 97 atoms): 300 to 545 s each on 16 vCPUs (AMD EPYC, Intel Xeon).", "a RPBE single point in VASP, on the coarse mesh, 8 runs (95 to 97 atoms): 343 to 817 s each on 16 vCPUs (AMD EPYC, Intel Xeon).", "a search for forms and paths with the learned potential PET-OMat-S 1.0, which only proposes structures (97 atoms): 932 s on 8 vCPUs (AMD EPYC).", "a search for forms and paths with the learned potential PET-MAD-S 1.6, which only proposes structures (97 atoms): 642 s on 8 vCPUs (AMD EPYC).", "the choice of the next runs, with any further paths from the learned potential PET-OMat-S 1.0, 4 runs: 2 to 3 s each on 4 vCPUs (AMD EPYC, Intel Xeon).", "a r²SCAN single point in VASP, to screen a proposed structure, 22 runs (95 to 97 atoms): 288 to 621 s each on 16 vCPUs (AMD EPYC, Intel Xeon).", "a r²SCAN relaxation in VASP, with the guest's force constants, 3 runs (96 to 97 atoms): 913 to 1,499 s each on 32 vCPUs (AMD EPYC).", "a r²SCAN search for a saddle in VASP, with the guest's force constants and a descent to its ends, 2 runs (97 atoms): 2,624 to 5,799 s each on 32 vCPUs (AMD EPYC).", "PBEsol single points in VASP, with and without spin, 4 runs (96 to 97 atoms): 977 to 1,174 s each on 16 vCPUs (AMD EPYC, Intel Xeon).", "a search for single sites' forms with the learned potential PET-MAD-S 1.6, which only proposes structures, 2 runs (95 atoms): 555 to 1,180 s each on 4 vCPUs (AMD EPYC).", "a search for single sites' forms with the learned potential PET-OMat-S 1.0, which only proposes structures, 2 runs (95 atoms): 402 to 789 s each on 4 vCPUs (AMD EPYC, Intel Xeon).", "a r²SCAN relaxation in VASP, 2 runs (95 atoms): 585 to 725 s each on 32 vCPUs (AMD EPYC, Intel Xeon).", "a search for the guest's forms at a vacancy with the learned potential PET-OMat-S 1.0, which only proposes structures, 4 runs (96 atoms): 135 to 296 s each on 8 vCPUs (AMD EPYC).", "a search for the guest's forms at a vacancy with the learned potential PET-MAD-S 1.6, which only proposes structures, 2 runs (96 atoms): 294 to 331 s each on 8 vCPUs (AMD EPYC)."]}